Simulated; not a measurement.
{"material": "Cmce Ga(001) on Pmn2₁ Cu₂MgSiS₄(110)", "family": "metals on semiconductors and insulators", "design": {"substrate": "Cu2MgSiS4", "film": "Ga", "fit": 1}, "method": "One abrupt interface between two stoichiometric slabs in vacuum, at 0 K, with the film strained to the substrate. Indices are on the axes of each space group's standard setting. Each crystal was relaxed beforehand in r²SCAN+rVV10 in VASP. The learned potential PET-MAD ranked its faces and endings, and with D3 chose the arrangement, and but for magnetic metals and some other magnets set the film's thinning and inner displacements and each slab's far face, which DFT holds as they are. r²SCAN+rVV10 in our DFT code (PAW, 480 eV, dipole correction) relaxed up to 6 Å on each side of the interface, and the same atoms of each slab alone, for up to three pairs of endings. The values are those of the pair with the highest work of separation less the cost of its two cuts, which is the potential's less what the bare slabs gain in DFT. Band edges are those of the unstrained bulk crystals in HSE06, plus any spin–orbit shift from r²SCAN in VASP, lined up by the atoms' potentials in each slab's middle, and followed to the interface along any field there.", "check_against_measurements": {"summary": "The barriers were compared with published measurements on 249 pairs, whatever face was measured and with a pair's two barriers related by its measured gap, and were 0.45 eV off for electrons and 0.53 for holes (root mean square), with the largest misses on wide gaps. Their differences between two substrates under one metal beat predicting none, though for electrons only narrowly without the gaps of over 5 eV, but those between two metals on one substrate didn't: they were 0.44 eV off against 0.38, though 70% of those measured at 0.2 eV or more had the right sign. The works were compared with those of 62 pairs, mostly from liquid drops on ceramics or glass and then raised by 28% (the median by which the solid metals' calculated surface energies exceed their liquids' measured surface tensions), and were 0.76 J/m² too high on average, most of all on nitrides, SiC and diamond, and their differences were worse than predicting none (1.04 against 0.54 J/m²). The dipole is unchecked. Where two metals' barriers were calculated to differ by 0.65 eV or more, the measured difference was typically a third of that, so a ranking of metals is the calculation's, and may not hold in real contacts. The 25 electron barriers that were calculated at 0.6 eV or less, with 1.5 eV or more for holes, were 0.5 eV too low on average. About a fifth of the library was added after this comparison: most of its magnets, ordered alloys and semimetals, every crystal of over 24 atoms, and those with Pr, Nd or a noble gas. Eleven electron barriers with those metals, seven of them Cr's, were then 0.77 eV off, or 0.43 without Cr on BN, which was 2.2 eV too low. Three more were stopped unfinished.", "properties": {"electron barrier": {"bar": "missed, with an error in a change of substrate of 0.63 eV, against a bar of 0.40 and 1.31 for predicting no change", "least_change_taken_as_resolved": "0.65 eV"}, "hole barrier": {"bar": "missed, with an error in a change of substrate of 0.80 eV, against a bar of 0.40 and 1.71 for predicting no change", "least_change_taken_as_resolved": "0.8 eV"}}, "failed": {"a barrier's change between two metals on one substrate": "an error of 0.44 eV, against a bar of 0.40 and 0.38 for predicting no change", "work of separation": "an error in a change of 1.04 J/m², against a bar of 0.45 and 0.54 for predicting no change"}}, "known_limit": "Against measurements of liquid metals on crystals with a gap, this method's works of separation did worse than predicting no change. They are those of ideal, clean faces, and can be many times the measured ones, above all on diamond, SiC and nitrides.", "warnings": ["Nothing tests how far the two crystals would react in time, or whether this interface could be grown. Other faces, endings or oxygen contents can give very different values."], "substrate": {"formula": "Cu2MgSiS4", "space_group": "Pmn2_1", "lattice_lengths_A": [7.507, 6.385, 6.154], "face": "(110)", "cells_in_the_ending": 1, "outer_planes_before_relaxing": "MgS, CuS at 0.4 Å, CuS at 1.2 Å, SiS at 1.7 Å", "on_the_relaxed_bare_face": "each element's outermost atom lies at a depth of 0.0 Å for S, 0.8 Å for Mg, 0.9 Å for Cu and 1.6 Å for Si", "hse06_gap_eV": 3.11, "r2scan_rvv10_gap_without_spin_orbit_coupling_eV": 2.24, "spin_orbit_coupling_included": true, "bare_ionisation_energy_eV": 5.81, "bare_electron_affinity_eV": 2.71}, "film": {"formula": "Ga", "space_group": "Cmce", "lattice_lengths_A": [4.465, 7.564, 4.483], "face": "(001)", "cells_in_the_ending": 1, "outer_planes_before_relaxing": "Ga, Ga at 0.8 Å, Ga at 2.2 Å, Ga at 3.0 Å", "note": "The lattice lengths are the unstrained crystal's, and the bare levels the strained film's.", "bare_work_function_eV": 4.26}, "fit": "7 cells of Ga(001) on 2 of Cu₂MgSiS₄(110), with [1-30] along [1-11], in 121.3 Å² and 212 atoms; the film is strained by +4.5% and −1.8% in the plane and −1.1% along its normal", "values": {"electron_barrier_eV": 1.91, "hole_barrier_eV": 1.2, "work_of_separation_J_per_m2": 0.48, "shortest_distance_across_A": 2.45, "interface_dipole_eV": -0.36}, "standard_errors": {}, "definitions": {"electron_barrier_eV": "The substrate's conduction edge less the Fermi level.", "hole_barrier_eV": "The Fermi level less the substrate's valence edge.", "work_of_separation_J_per_m2": "The energy to part the interface into two relaxed slabs, with the film still strained.", "shortest_distance_across_A": "The shortest distance between an atom of the substrate and one of the film.", "interface_dipole_eV": "How far joining raises the film's levels against the substrate's, from where a common vacuum level puts them."}, "search": ["the learned potential PET-MAD, with D3's dispersion, relaxed 32 placings, and has a work of separation of 0.50 J/m² for this one", "Cu₂MgSiS₄ ends, before relaxing and in one cell of its face, in MgS, CuS at 0.4 Å, CuS at 1.2 Å, SiS at 1.7 Å", "Ga ends, before relaxing and in one cell of its face, in Ga, Ga at 0.8 Å, Ga at 2.2 Å, Ga at 3.0 Å"], "other_endings": [], "bonding": "shortest distance across 2.45 Å (Ga–S, the film's atom first); contacts within 1.17 times their covalent radii and 0.7 Å of both atoms' shortest: Ga–S 1.6 per nm² at 2.45–2.57 Å, Ga–Cu 4.9 per nm² at 2.45–2.53 Å, Ga–Mg 3.3 per nm² at 2.73–3.08 Å", "structure": {"cell_A": [[6.154, 9.855, 0.0], [-6.154, 9.855, 0.0], [0.0, 0.0, 44.8]], "symbols": "Mg S Cu S Cu S Si S S Si S Cu S Cu S Mg Mg S Cu S Cu S Si S S Si S Cu S Cu S Mg Mg S Cu S Cu S Si S S Si S Cu S Cu S Mg Mg S Cu S Cu S Si S S Si S Cu S Cu S Mg Mg S Cu S Cu S Si S S Si S Cu S Cu S Mg Mg S Cu S Cu S Si S S Si S Cu S Cu S Mg Mg S Cu S Cu S Si S S Si S Cu S Cu S Mg Mg S Cu S Cu S Si S S Si S Cu S Cu S Mg Ga Ga Ga Ga Ga Ga Ga Ga Ga Ga Ga Ga Ga Ga Ga Ga Ga Ga Ga Ga Ga Ga Ga Ga Ga Ga Ga Ga Ga Ga Ga Ga Ga Ga Ga Ga Ga Ga Ga Ga Ga Ga Ga Ga Ga Ga Ga Ga Ga Ga Ga Ga Ga Ga Ga Ga Ga Ga Ga Ga Ga Ga Ga Ga Ga Ga Ga Ga Ga Ga Ga Ga Ga Ga Ga Ga Ga Ga Ga Ga Ga Ga Ga Ga", "substrate_atoms": 128, "positions_from_the_learned_potential_A": [[-0.29, 2.69, 7.32], [-2.51, 12.09, 6.56], [-3.21, 13.99, 7.5], [0.83, 4.79, 7.08], [-0.32, 18.7, 8.36], [3.76, 8.83, 7.68], [-3.06, 10.76, 8.14], [-5.22, 10.69, 8.21], [-2.07, 15.31, 8.88], [0.08, 5.38, 8.97], [0.88, 7.3, 9.39], [3.18, 7.52, 9.43], [-2.31, 11.49, 10.06], [-0.02, 11.66, 10.07], [0.67, 3.97, 10.5], [-3.02, 13.79, 10.56], [0.04, 8.14, 11.52], [3.76, 8.08, 11.55], [-3.08, 10.23, 11.86], [-5.35, 10.43, 11.89], [-0.01, 14.56, 12.57], [-2.28, 14.63, 12.76], [3.12, 6.75, 13.09], [0.99, 6.68, 13.17], [-2.09, 11.15, 13.71], [0.05, 1.23, 13.79], [0.8, 3.2, 14.12], [-3.08, 13.12, 14.31], [3.88, 7.39, 14.99], [-0.01, 17.45, 15.02], [0.69, 9.76, 15.34], [3.14, 9.7, 15.41], [0.06, 3.99, 16.33], [-2.39, 13.79, 16.4], [3.07, 6.1, 16.72], [0.8, 6.3, 16.76], [-0.01, 10.42, 17.43], [-2.28, 10.49, 17.62], [-3.03, 12.46, 17.96], [0.99, 2.54, 18.04], [4.06, 7.01, 18.57], [0.05, 6.94, 18.65], [0.8, 8.92, 18.99], [3.07, 8.98, 19.18], [-2.28, 13.11, 19.85], [-0.01, 13.31, 19.89], [0.66, 5.63, 20.23], [3.1, 5.54, 20.22], [0.07, 9.66, 21.22], [3.77, 9.67, 21.24], [-3.06, 11.79, 21.59], [0.8, 2.14, 21.55], [0.12, 16.11, 22.3], [-2.19, 16.2, 22.37], [3.15, 8.28, 22.75], [1.02, 8.23, 22.98], [-2.05, 12.71, 23.44], [0.03, 2.89, 23.4], [0.79, 4.78, 23.92], [2.94, 4.74, 23.51], [3.96, 8.86, 24.61], [0.11, 18.74, 25.01], [0.61, 1.39, 24.85], [-3.08, 11.2, 25.03], [-0.29, 12.54, 7.32], [3.65, 12.09, 6.56], [2.94, 13.99, 7.5], [0.83, 14.64, 7.08], [-0.32, 8.84, 8.36], [-2.39, 8.83, 7.68], [3.1, 10.76, 8.14], [0.94, 10.69, 8.21], [-2.07, 5.45, 8.88], [0.08, 15.23, 8.97], [0.88, 17.15, 9.39], [-2.97, 7.52, 9.43], [3.84, 11.49, 10.06], [-0.02, 1.81, 10.07], [0.67, 13.83, 10.5], [3.13, 13.79, 10.56], [0.04, 18.0, 11.52], [-2.39, 8.08, 11.55], [3.07, 10.23, 11.86], [0.8, 10.43, 11.89], [-0.01, 4.71, 12.57], [-2.28, 4.77, 12.76], [-3.03, 6.75, 13.09], [0.99, 16.53, 13.17], [4.06, 11.15, 13.71], [0.05, 11.08, 13.79], [0.8, 13.05, 14.12], [3.07, 13.12, 14.31], [-2.28, 7.39, 14.99], [-0.01, 7.59, 15.02], [-5.47, 9.76, 15.34], [-3.02, 9.7, 15.41], [0.06, 13.85, 16.33], [-2.39, 3.93, 16.4], [-3.08, 6.1, 16.72], [0.8, 16.15, 16.76], [-0.01, 0.57, 17.43], [3.88, 10.49, 17.62], [3.12, 12.46, 17.96], [0.99, 12.39, 18.04], [-2.09, 7.01, 18.57], [0.05, 16.8, 18.65], [-5.35, 8.92, 18.99], [-3.08, 8.98, 19.18], [3.88, 13.11, 19.85], [-0.01, 3.46, 19.89], [0.72, 15.47, 20.19], [-2.97, 5.57, 20.33], [0.09, 19.51, 21.23], [-2.38, 9.62, 21.26], [3.1, 11.83, 21.63], [0.81, 11.99, 21.57], [0.0, 6.25, 22.35], [-2.28, 6.31, 22.61], [-2.95, 8.31, 22.86], [-5.1, 8.23, 22.98], [4.05, 12.94, 23.41], [0.11, 12.71, 23.45], [0.79, 14.64, 23.91], [-3.11, 5.05, 24.54], [-2.12, 8.97, 24.69], [0.21, 8.95, 25.1], [0.83, 11.29, 24.92], [3.3, 11.19, 24.84], [-4.01, 6.6, 38.12], [-2.94, 8.91, 38.24], [2.47, 14.57, 36.21], [-2.01, 9.51, 35.68], [-3.37, 6.17, 34.06], [-2.48, 8.35, 33.34], [2.36, 14.69, 31.89], [-2.03, 9.66, 31.11], [-3.35, 5.99, 29.41], [-2.27, 8.18, 29.0], [1.84, 14.9, 26.73], [-2.71, 10.19, 27.58], [3.02, 12.24, 38.12], [-2.06, 4.69, 38.24], [3.35, 10.34, 36.21], [-1.13, 5.29, 35.68], [3.66, 11.8, 34.06], [-1.6, 4.13, 33.34], [3.23, 10.46, 31.89], [-1.21, 5.49, 31.17], [3.62, 11.8, 29.73], [-1.6, 4.11, 28.96], [3.06, 10.68, 27.53], [-1.8, 5.65, 26.61], [3.9, 8.01, 38.12], [4.98, 10.32, 38.24], [-1.92, 15.98, 36.21], [-0.25, 1.06, 35.68], [4.54, 7.58, 34.06], [5.43, 9.76, 33.34], [-2.04, 16.09, 31.89], [-0.35, 1.27, 31.16], [-1.5, 17.26, 29.48], [5.32, 9.76, 28.96], [3.82, 6.51, 26.99], [-0.77, 1.79, 27.03], [-1.37, 13.64, 38.12], [-0.3, 15.95, 38.24], [-1.05, 11.75, 36.21], [0.63, 16.55, 35.68], [-0.74, 13.21, 34.06], [0.16, 15.39, 33.34], [-1.16, 11.87, 31.89], [0.62, 16.72, 31.13], [-0.72, 13.15, 29.6], [0.27, 15.35, 28.89], [-1.64, 12.48, 27.19], [0.08, 16.87, 26.65], [-0.49, 9.42, 38.12], [0.58, 11.73, 38.24], [-0.17, 7.53, 36.21], [1.51, 12.33, 35.68], [0.14, 8.99, 34.06], [1.04, 11.17, 33.34], [-0.28, 7.65, 31.89], [1.44, 12.5, 31.16], [0.32, 8.7, 29.52], [1.0, 11.05, 29.02], [-0.52, 7.78, 27.09], [0.88, 12.62, 26.98], [0.39, 5.2, 38.12], [1.46, 7.5, 38.24], [0.71, 3.31, 36.21], [2.38, 8.1, 35.68], [1.02, 4.77, 34.06], [1.92, 6.95, 33.34], [0.6, 3.42, 31.89], [2.41, 8.24, 31.14], [1.0, 4.64, 29.61], [2.12, 6.77, 28.93], [0.17, 4.09, 27.09], [2.0, 8.51, 26.79], [-4.89, 10.83, 38.12], [-3.82, 13.13, 38.24], [-4.56, 8.94, 36.21], [-2.89, 13.73, 35.68], [-4.25, 10.4, 34.06], [-3.36, 12.58, 33.34], [-4.68, 9.05, 31.89], [-2.94, 13.93, 31.22], [-4.4, 10.28, 29.68], [-3.34, 12.49, 29.14], [-5.07, 9.38, 27.23], [2.6, 4.36, 27.08]], "relaxed_positions_A": [[-0.29, 2.69, 7.32], [-2.51, 12.09, 6.56], [-3.21, 13.99, 7.5], [0.83, 4.79, 7.08], [-0.32, 18.7, 8.36], [3.76, 8.83, 7.68], [-3.06, 10.76, 8.14], [-5.22, 10.69, 8.21], [-2.07, 15.31, 8.88], [0.08, 5.38, 8.97], [0.88, 7.3, 9.39], [3.18, 7.52, 9.43], [-2.31, 11.49, 10.06], [-0.02, 11.66, 10.07], [0.67, 3.97, 10.5], [-3.02, 13.79, 10.56], [0.04, 8.14, 11.52], [3.76, 8.08, 11.55], [-3.08, 10.23, 11.86], [-5.35, 10.43, 11.89], [-0.01, 14.56, 12.57], [-2.28, 14.63, 12.76], [3.12, 6.75, 13.09], [0.99, 6.68, 13.17], [-2.09, 11.15, 13.71], [0.05, 1.23, 13.79], [0.8, 3.2, 14.12], [-3.08, 13.12, 14.31], [3.88, 7.39, 14.99], [-0.01, 17.45, 15.02], [0.69, 9.76, 15.34], [3.14, 9.7, 15.41], [0.06, 3.99, 16.33], [-2.39, 13.79, 16.4], [3.07, 6.1, 16.72], [0.8, 6.3, 16.76], [-0.01, 10.42, 17.43], [-2.28, 10.49, 17.62], [-3.03, 12.46, 17.96], [0.99, 2.54, 18.04], [4.06, 7.01, 18.57], [0.05, 6.94, 18.65], [0.8, 8.92, 18.99], [3.07, 8.98, 19.18], [-2.28, 13.11, 19.85], [-0.01, 13.31, 19.89], [0.66, 5.64, 20.23], [3.11, 5.54, 20.24], [0.08, 9.65, 21.23], [3.77, 9.65, 21.26], [-3.06, 11.8, 21.6], [0.81, 2.15, 21.55], [0.09, 16.1, 22.32], [-2.2, 16.16, 22.43], [3.17, 8.27, 22.78], [1.03, 8.24, 23.0], [-2.03, 12.69, 23.44], [0.05, 2.9, 23.4], [0.77, 4.8, 23.93], [2.95, 4.7, 23.69], [3.97, 8.85, 24.64], [0.13, 18.75, 24.99], [0.63, 1.39, 24.83], [-3.06, 11.21, 25.07], [-0.29, 12.54, 7.32], [3.65, 12.09, 6.56], [2.94, 13.99, 7.5], [0.83, 14.64, 7.08], [-0.32, 8.84, 8.36], [-2.39, 8.83, 7.68], [3.1, 10.76, 8.14], [0.94, 10.69, 8.21], [-2.07, 5.45, 8.88], [0.08, 15.23, 8.97], [0.88, 17.15, 9.39], [-2.97, 7.52, 9.43], [3.84, 11.49, 10.06], [-0.02, 1.81, 10.07], [0.67, 13.83, 10.5], [3.13, 13.79, 10.56], [0.04, 18.0, 11.52], [-2.39, 8.08, 11.55], [3.07, 10.23, 11.86], [0.8, 10.43, 11.89], [-0.01, 4.71, 12.57], [-2.28, 4.77, 12.76], [-3.03, 6.75, 13.09], [0.99, 16.53, 13.17], [4.06, 11.15, 13.71], [0.05, 11.08, 13.79], [0.8, 13.05, 14.12], [3.07, 13.12, 14.31], [-2.28, 7.39, 14.99], [-0.01, 7.59, 15.02], [-5.47, 9.76, 15.34], [-3.02, 9.7, 15.41], [0.06, 13.85, 16.33], [-2.39, 3.93, 16.4], [-3.08, 6.1, 16.72], [0.8, 16.15, 16.76], [-0.01, 0.57, 17.43], [3.88, 10.49, 17.62], [3.12, 12.46, 17.96], [0.99, 12.39, 18.04], [-2.09, 7.01, 18.57], [0.05, 16.8, 18.65], [-5.35, 8.92, 18.99], [-3.08, 8.98, 19.18], [3.88, 13.11, 19.85], [-0.01, 3.46, 19.89], [0.71, 15.47, 20.2], [-2.98, 5.57, 20.33], [0.09, 19.51, 21.24], [-2.38, 9.62, 21.26], [3.09, 11.84, 21.62], [0.81, 11.99, 21.56], [0.01, 6.28, 22.35], [-2.26, 6.3, 22.6], [-2.94, 8.3, 22.86], [-5.1, 8.22, 22.98], [4.06, 12.92, 23.41], [0.14, 12.71, 23.45], [0.81, 14.64, 23.92], [-3.06, 4.99, 24.51], [-2.13, 8.97, 24.69], [0.18, 8.96, 25.09], [0.85, 11.29, 24.91], [3.32, 11.18, 24.9], [-4.06, 6.6, 38.17], [-2.98, 8.9, 38.3], [2.42, 14.56, 36.26], [-2.06, 9.51, 35.73], [-3.42, 6.17, 34.11], [-2.53, 8.35, 33.39], [2.31, 14.68, 31.95], [-2.12, 9.69, 31.15], [-3.41, 6.01, 29.46], [-2.29, 8.15, 29.03], [1.84, 14.91, 26.71], [-2.69, 10.15, 27.59], [2.98, 12.23, 38.17], [-2.1, 4.68, 38.3], [3.3, 10.34, 36.26], [-1.18, 5.28, 35.73], [3.61, 11.8, 34.11], [-1.65, 4.12, 33.39], [3.19, 10.46, 31.95], [-1.27, 5.48, 31.19], [3.62, 11.83, 29.79], [-1.65, 4.15, 28.94], [3.11, 10.7, 27.58], [-1.7, 5.58, 26.56], [3.86, 8.01, 38.17], [4.93, 10.31, 38.3], [-1.97, 15.97, 36.26], [-0.3, 1.06, 35.73], [4.49, 7.58, 34.11], [5.39, 9.76, 33.39], [-2.09, 16.09, 31.95], [-0.39, 1.26, 31.19], [-1.57, 17.24, 29.55], [5.33, 9.69, 28.98], [3.83, 6.6, 27.01], [-0.66, 1.7, 27.04], [-1.42, 13.64, 38.17], [-0.35, 15.94, 38.3], [-1.09, 11.75, 36.26], [0.58, 16.55, 35.73], [-0.78, 13.21, 34.11], [0.11, 15.39, 33.39], [-1.21, 11.86, 31.95], [0.58, 16.72, 31.17], [-0.85, 13.21, 29.69], [0.25, 15.33, 28.94], [-1.63, 12.45, 27.29], [0.12, 16.88, 26.68], [-0.54, 9.41, 38.17], [0.53, 11.72, 38.3], [-0.21, 7.52, 36.26], [1.46, 12.32, 35.73], [0.1, 8.98, 34.11], [0.99, 11.16, 33.39], [-0.33, 7.64, 31.95], [1.37, 12.52, 31.16], [0.27, 8.75, 29.56], [0.97, 11.07, 29.02], [-0.53, 7.76, 27.11], [0.89, 12.61, 26.97], [0.34, 5.19, 38.17], [1.41, 7.5, 38.3], [0.66, 3.3, 36.26], [2.34, 8.1, 35.73], [0.98, 4.76, 34.11], [1.87, 6.94, 33.39], [0.55, 3.42, 31.95], [2.35, 8.25, 31.17], [0.93, 4.73, 29.73], [2.04, 6.81, 28.91], [0.32, 3.95, 27.32], [1.97, 8.58, 26.83], [-4.94, 10.82, 38.17], [-3.86, 13.13, 38.3], [-4.61, 8.93, 36.26], [-2.94, 13.73, 35.73], [-4.3, 10.39, 34.11], [-3.41, 12.57, 33.39], [-4.73, 9.05, 31.95], [-3.01, 13.92, 31.21], [-4.41, 10.3, 29.73], [-3.51, 12.56, 29.05], [-5.05, 9.39, 27.26], [2.7, 4.38, 26.72]], "largest_force_eV_per_A": 0.057}, "run_times": ["structure search with the learned potential PET-MAD and D3 (212 atoms): 369 s on 16 vCPUs (AMD EPYC).", "r²SCAN+rVV10 potentials and edges of a bulk crystal in our DFT code (16 atoms): 19 s on 16 vCPUs (Intel Xeon).", "HSE06 band edges of a bulk crystal in our DFT code (16 atoms): 22 s on 16 vCPUs (Intel Xeon).", "r²SCAN+rVV10 relaxation of a slab in our DFT code, 3 runs (84 to 212 atoms): 90 to 596 s each on 16 vCPUs (AMD EPYC, Intel Xeon).", "r²SCAN+rVV10 single point of a slab in our DFT code (212 atoms): 581 s on 60 vCPUs (Intel Xeon).", "r²SCAN+rVV10 single point of a slab in our DFT code, 2 runs (84 to 128 atoms): 117 to 216 s each on 16 vCPUs (AMD EPYC)."]}